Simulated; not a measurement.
{"material": "R-3 MnTiO₃(10-14) on R-3c NdAlO₃(11-20)", "family": "junctions of semiconductors and insulators", "design": {"substrate": "NdAlO3", "film": "MnTiO3", "fit": 1}, "method": "One abrupt interface between two stoichiometric slabs in vacuum, at 0 K, with the film strained to the substrate. Indices are on the axes of each space group's standard setting. Each crystal was relaxed beforehand in r²SCAN+rVV10 in VASP. The learned potential PET-MAD ranked its faces and endings, and with D3 chose the arrangement, and but for magnetic metals and some other magnets set the film's thinning and inner displacements and each slab's far face, which DFT holds as they are. r²SCAN+rVV10 in our DFT code (PAW, 480 eV, dipole correction) relaxed up to 6 Å on each side of the interface, and the same atoms of each slab alone, for up to three pairs of endings. The values are those of the pair with the highest work of separation less the cost of its two cuts, which is the potential's less what the bare slabs gain in DFT. Band edges are those of the unstrained bulk crystals in HSE06, plus any spin–orbit shift from r²SCAN in VASP, lined up by the atoms' potentials in each slab's middle, and followed to the interface along any field there.", "check_against_measurements": {"summary": "The valence offsets were compared with published measurements on 103 pairs, whatever face was measured, and the conduction offsets on 40, many of them derived from measured gaps. They were 0.91 and 0.93 eV off (root mean square). Half of the valence offsets were within 0.38 eV, but 19 missed by over 1 eV, and the worst by 3.9 eV. Sorted afterwards, those with a face that is said to be made neutral by a partly filled plane, or with a warning of a field, did no better than predicting no change, and those with a gap of over 6 eV were about 1.2 eV off. The work and the dipole are unchecked. About a fifth of the library was added after this comparison: most of its magnets, ordered alloys and semimetals, every crystal of over 24 atoms, and those with Pr, Nd or a noble gas.", "properties": {"valence offset": {"bar": "missed, with a mean error in a change of 0.92 eV, against a bar of 0.35 and 1.76 for predicting no change", "least_change_taken_as_resolved": "0.95 eV"}, "conduction offset": {"bar": "missed, with a mean error in a change of 0.70 eV, against a bar of 0.35 and 1.42 for predicting no change", "least_change_taken_as_resolved": "0.95 eV"}}}, "known_limit": "Our DFT code often warns that a k-mesh, which is shifted off Γ, lacks the crystal's symmetry. For 107 bulk crystals with that warning, the HSE06 gaps were within 0.1 eV of VASP's. Its effect on the slabs is untested.", "warnings": ["HSE06 can miss a magnet's gap by over 1 eV. It makes those of iron(III)'s and chromium(III)'s oxides too wide, and those of manganese(II)'s compounds too narrow.", "The 4f electrons of Nd are held in the core, as for a trivalent atom, by pslibrary's PAW files with an added f projector that was set by agreement with VASP.", "In real NdAlO₃, 4f levels can lie inside this gap, which may then be narrower by half an eV or more, and neither code has them.", "Nothing tests how far the two crystals would react in time, or whether this interface could be grown. Other faces, endings or oxygen contents can give very different values."], "caution": "Some of these results are doubtful; see the notes after them.", "substrate": {"formula": "NdAlO3", "space_group": "R-3c", "lattice_lengths_A": [5.316, 5.316, 12.875], "face": "(11-20)", "cells_in_the_ending": 1, "outer_planes_before_relaxing": "O₂, Nd₂Al₂O at 1.2 Å, O at 1.5 Å, O₄ at 2.5 Å (the cut goes through a plane of O₄, and leaves it partly filled, with O₂)", "on_the_relaxed_bare_face": "each element's outermost atom lies at a depth of 0.0 Å for O, 0.9 Å for Nd and 1.1 Å for Al", "hse06_gap_eV": 5.68, "r2scan_rvv10_gap_without_spin_orbit_coupling_eV": 4.71, "spin_orbit_coupling_included": true, "bare_ionisation_energy_eV": 7.91, "bare_electron_affinity_eV": 2.24}, "film": {"formula": "MnTiO3", "space_group": "R-3", "lattice_lengths_A": [5.113, 5.113, 14.144], "face": "(10-14)", "cells_in_the_ending": 1, "outer_planes_before_relaxing": "O, O₂ at 0.7 Å, MnTi at 1.0 Å, MnTi at 1.5 Å (the cut goes through a plane of O₂, and leaves it partly filled, with O)", "on_the_relaxed_bare_face": "each element's outermost atom lies at a depth of 0.0 Å for O, 0.9 Å for Ti and 1.0 Å for Mn", "space_group_note": "The group is that without the spins. The cell was relaxed in a magnetic order of lower symmetry.", "note": "The lattice lengths are the unstrained crystal's, and the bare levels the strained film's.", "hse06_gap_eV": 3.36, "r2scan_rvv10_gap_without_spin_orbit_coupling_eV": 1.86, "spin_orbit_coupling_included": false, "bare_ionisation_energy_eV": 6.53, "bare_electron_affinity_eV": 3.18}, "fit": "1 cell of MnTiO₃(10-14) on 1 of NdAlO₃(11-20), with [1-210] along [1-10-1], in 39.5 Å² and 140 atoms; the film is strained by +3.3% and −0.9% in the plane and −0.1% along its normal", "values": {"valence_offset_eV": 1.69, "conduction_offset_eV": -0.63, "work_of_separation_J_per_m2": 1.92, "shortest_distance_across_A": 1.95, "interface_dipole_eV": 0.31, "alignment": "straddling (type I), with the lower conduction edge in MnTiO₃ and the higher valence edge in MnTiO₃"}, "standard_errors": {}, "definitions": {"valence_offset_eV": "The film's valence edge less the substrate's.", "conduction_offset_eV": "The film's conduction edge less the substrate's.", "work_of_separation_J_per_m2": "The energy to part the interface into two relaxed slabs, with the film still strained.", "shortest_distance_across_A": "The shortest distance between an atom of the substrate and one of the film.", "interface_dipole_eV": "How far joining raises the film's levels against the substrate's, from where a common vacuum level puts them."}, "search": ["the learned potential PET-MAD, with D3's dispersion, relaxed 32 placings, and has a work of separation of 1.95 J/m² for this one", "NdAlO₃ ends, before relaxing and in one cell of its face, in O₂, Nd₂Al₂O at 1.2 Å, O at 1.5 Å, O₄ at 2.5 Å (the cut goes through a plane of O₄, and leaves it partly filled, with O₂)", "MnTiO₃ ends, before relaxing and in one cell of its face, in O, O₂ at 0.7 Å, MnTi at 1.0 Å, MnTi at 1.5 Å (the cut goes through a plane of O₂, and leaves it partly filled, with O)", "the potential has no spin, and was given La in place of Nd and Mg in place of Mn"], "other_endings": [], "bonding": "shortest distance across 1.95 Å (Ti–O, the film's atom first); contacts within 1.17 times their covalent radii and 0.7 Å of both atoms' shortest: Ti–O 2.5 per nm² at 1.95 Å, O–Al 2.5 per nm² at 1.96 Å, Mn–O 2.5 per nm² at 2.10 Å, O–Nd 7.6 per nm² at 2.52–2.70 Å", "magnetism": ["bulk MnTiO₃ is antiferromagnetic, with 4.4 µB on Mn, which came lowest from 8 collinear starts in VASP's r²SCAN before it was relaxed, though another nearly ties with it; longer and non-collinear orders weren't tried, and the real crystal's may differ", "in our DFT code's spheres, which differ from VASP's, its magnetic atoms nearest the interface have 3.9 to 4.1 µB on Mn, against 4.0 µB on Mn at the bare face; inside the slab they have 4.0 µB on Mn", "MnTiO₃'s cells are counted as magnetic ones, and its slab's moments needn't cancel", "with spins started as in the bulk, the joined cell has 0.0 µB, and its parts 0.0"], "moments_of_the_structures_atoms_bohr_magnetons": [-0.0, -0.0, -0.0, -0.0, -0.0, 0.0, -0.0, -0.0, 0.0, 0.0, 0.0, 0.0, 0.0, -0.0, -0.0, -0.0, 0.0, 0.0, 0.0, 0.0, 0.0, 0.0, 0.0, -0.0, -0.0, 0.0, 0.0, 0.0, 0.0, -0.0, -0.0, 0.0, 0.0, 0.0, -0.0, 0.0, 0.0, -0.0, -0.0, 0.0, 0.0, 0.0, -0.0, -0.0, -0.0, -0.0, -0.0, 0.0, -0.0, -0.0, -0.0, -0.0, 0.0, 0.0, -0.0, 0.0, 0.0, 0.0, -0.0, 0.0, -0.0, 0.0, -0.0, 0.0, -0.0, -0.0, -0.0, 0.01, -0.0, -0.04, 0.01, -0.01, 0.01, -0.01, 3.92, -3.93, -0.01, -0.0, 0.02, -0.0, 0.02, 0.0, -0.02, 0.02, 3.96, -3.95, -0.03, -0.0, -0.0, -0.0, 0.0, -0.0, 0.0, 0.02, 4.03, -3.99, -0.03, -0.0, 0.0, -0.0, 0.0, -0.0, 0.0, 0.02, 4.05, -4.05, -0.02, -0.0, 0.0, -0.0, 0.0, -0.0, 0.0, 0.02, 4.04, -4.05, -0.02, -0.0, 0.0, -0.0, 0.0, -0.0, 0.0, -0.0, 4.03, -4.04, -0.01, 0.0, 0.0, -0.0, 0.0, -0.01, 0.0, -0.03, 4.1, -3.92, -0.02, -0.02, 0.01, 0.0], "structure": {"cell_A": [[5.276, 0.0, 0.0], [-0.081, 7.49, 0.0], [0.0, 0.0, 51.2]], "symbols": "O O O Nd Nd Al Al O O O O O O Nd Nd Al Al O O O O O O Nd Nd Al Al O O O O O O Nd Nd Al Al O O O O O O Nd Nd Al Al O O O O O O Nd Nd Al Al O O O O O O Nd Nd Al Al O O O O O O Ti Mn Mn Ti O O O O O O Ti Mn Mn Ti O O O O O O Ti Mn Mn Ti O O O O O O Ti Mn Mn Ti O O O O O O Ti Mn Mn Ti O O O O O O Ti Mn Mn Ti O O O O O O Ti Mn Mn Ti O O O", "substrate_atoms": 70, "positions_from_the_learned_potential_A": [[1.61, 3.71, 6.89], [3.62, 0.03, 6.89], [-0.06, 5.62, 7.76], [2.58, 5.62, 7.81], [2.62, 1.87, 7.88], [4.99, 7.47, 8.0], [0.17, 3.77, 8.0], [5.26, 1.87, 7.96], [3.82, 3.82, 9.03], [1.33, 7.42, 9.04], [4.0, 7.41, 9.51], [1.15, 3.82, 9.51], [2.62, 1.87, 10.46], [5.26, 1.87, 10.6], [-0.06, 5.62, 10.64], [2.61, 3.73, 10.62], [2.63, 0.01, 10.62], [2.58, 5.62, 10.77], [1.2, 0.13, 11.84], [4.04, 3.62, 11.84], [1.4, 3.61, 12.12], [3.83, 0.13, 12.12], [-0.06, 5.62, 13.07], [2.58, 5.62, 13.32], [2.62, 1.87, 13.32], [-0.08, 7.49, 13.32], [-0.04, 3.74, 13.32], [-0.02, 1.87, 13.57], [3.79, 3.92, 14.52], [1.36, 7.31, 14.52], [4.0, 7.31, 14.77], [1.15, 3.92, 14.77], [2.62, 1.87, 15.72], [-0.02, 1.87, 15.97], [-0.06, 5.62, 15.97], [2.6, 3.74, 15.97], [2.56, 7.49, 15.97], [2.58, 5.62, 16.23], [1.19, 0.18, 17.18], [4.04, 3.57, 17.18], [1.4, 3.57, 17.43], [3.83, 0.18, 17.43], [-0.06, 5.62, 18.38], [2.58, 5.62, 18.63], [2.62, 1.87, 18.63], [-0.08, 7.49, 18.63], [-0.04, 3.74, 18.63], [-0.02, 1.87, 18.88], [3.82, 3.88, 19.86], [1.36, 7.35, 19.83], [3.99, 7.35, 20.08], [1.18, 3.88, 20.09], [2.61, 1.88, 21.14], [5.24, 1.9, 21.31], [5.2, 5.6, 21.36], [2.6, 3.74, 21.33], [2.65, 0.0, 21.31], [2.57, 5.61, 21.49], [1.2, 0.14, 22.45], [4.04, 3.61, 22.54], [1.33, 3.62, 22.88], [3.87, 0.16, 22.81], [5.1, 5.69, 23.82], [2.58, 5.58, 24.0], [2.6, 1.85, 24.03], [0.18, 0.01, 23.93], [5.17, 3.77, 24.15], [5.21, 1.77, 24.47], [3.55, 3.71, 25.05], [1.61, 7.35, 25.02], [1.65, 2.53, 44.31], [0.74, 5.17, 43.62], [4.5, 1.49, 43.67], [0.27, 3.4, 43.35], [0.16, 7.25, 43.2], [2.57, 5.55, 42.81], [2.85, 1.97, 43.07], [3.63, 3.79, 42.76], [2.13, 0.13, 42.7], [1.14, 2.9, 41.84], [4.25, 6.51, 41.76], [3.45, 1.71, 41.0], [1.78, 5.56, 40.94], [2.74, 0.03, 40.71], [2.72, 3.69, 40.67], [0.07, 2.21, 40.27], [0.05, 5.95, 40.3], [1.0, 0.37, 40.02], [4.62, 4.23, 39.97], [3.7, 6.93, 39.25], [1.66, 3.07, 39.04], [0.69, 5.8, 38.38], [4.4, 2.12, 38.29], [0.03, 4.05, 38.03], [0.08, 0.28, 37.98], [2.64, 6.29, 37.63], [2.7, 2.51, 37.59], [3.6, 4.45, 37.32], [2.04, 0.77, 37.24], [1.07, 3.5, 36.57], [4.25, 7.13, 36.28], [3.37, 2.37, 35.62], [1.72, 6.18, 35.53], [2.7, 0.62, 35.27], [2.68, 4.34, 35.22], [0.04, 2.86, 34.87], [0.02, 6.57, 34.83], [1.0, 1.02, 34.56], [4.63, 4.83, 34.48], [3.75, 0.07, 33.81], [1.65, 3.7, 33.52], [0.68, 6.43, 32.86], [4.4, 2.75, 32.77], [0.02, 4.68, 32.51], [0.08, 0.91, 32.46], [2.64, 6.92, 32.11], [2.7, 3.14, 32.07], [3.59, 5.08, 31.8], [2.03, 1.4, 31.72], [1.08, 4.13, 31.06], [4.3, 0.28, 30.85], [3.37, 2.96, 30.12], [1.74, 6.83, 30.09], [2.7, 1.24, 29.79], [2.67, 5.0, 29.83], [0.04, 3.47, 29.45], [-0.0, 7.19, 29.41], [0.96, 1.61, 29.12], [4.59, 5.48, 29.1], [3.76, 0.67, 28.34], [1.64, 4.41, 28.19], [0.6, 7.01, 27.46], [4.44, 3.39, 27.53], [-0.04, 5.24, 27.13], [0.17, 1.62, 27.17], [2.45, 7.42, 26.89], [2.69, 3.69, 26.8], [3.59, 5.78, 26.51], [2.12, 1.99, 26.57], [0.97, 4.35, 25.68]], "relaxed_positions_A": [[1.61, 3.71, 6.89], [3.62, 0.03, 6.89], [-0.06, 5.62, 7.76], [2.58, 5.62, 7.81], [2.62, 1.87, 7.88], [4.99, 7.47, 8.0], [0.17, 3.77, 8.0], [5.26, 1.87, 7.96], [3.82, 3.82, 9.03], [1.33, 7.42, 9.04], [4.0, 7.41, 9.51], [1.15, 3.82, 9.51], [2.62, 1.87, 10.46], [5.26, 1.87, 10.6], [-0.06, 5.62, 10.64], [2.61, 3.73, 10.62], [2.63, 0.01, 10.62], [2.58, 5.62, 10.77], [1.2, 0.13, 11.84], [4.04, 3.62, 11.84], [1.4, 3.61, 12.12], [3.83, 0.13, 12.12], [-0.06, 5.62, 13.07], [2.58, 5.62, 13.32], [2.62, 1.87, 13.32], [-0.08, 7.49, 13.32], [-0.04, 3.74, 13.32], [-0.02, 1.87, 13.57], [3.79, 3.92, 14.52], [1.36, 7.31, 14.52], [4.0, 7.31, 14.77], [1.15, 3.92, 14.77], [2.62, 1.87, 15.72], [-0.02, 1.87, 15.97], [-0.06, 5.62, 15.97], [2.6, 3.74, 15.97], [2.56, 7.49, 15.97], [2.58, 5.62, 16.23], [1.19, 0.18, 17.18], [4.04, 3.57, 17.18], [1.4, 3.57, 17.43], [3.83, 0.18, 17.43], [-0.06, 5.62, 18.38], [2.58, 5.62, 18.63], [2.62, 1.87, 18.63], [-0.08, 7.49, 18.63], [-0.04, 3.74, 18.63], [-0.02, 1.87, 18.88], [3.78, 3.91, 19.83], [1.4, 7.32, 19.8], [4.02, 7.33, 20.12], [1.14, 3.9, 20.13], [2.62, 1.88, 21.07], [5.23, 1.9, 21.27], [5.19, 5.61, 21.32], [2.6, 3.74, 21.32], [2.64, 0.0, 21.3], [2.57, 5.61, 21.54], [1.16, 0.18, 22.39], [4.08, 3.57, 22.48], [1.38, 3.58, 22.89], [3.84, 0.2, 22.83], [5.08, 5.68, 23.73], [2.58, 5.56, 23.96], [2.61, 1.84, 24.01], [0.16, 0.01, 23.88], [5.17, 3.77, 24.1], [5.21, 1.77, 24.47], [3.55, 3.72, 24.98], [1.6, 7.35, 24.95], [1.65, 2.5, 44.4], [0.74, 5.15, 43.71], [4.5, 1.46, 43.76], [0.27, 3.38, 43.44], [0.16, 7.23, 43.29], [2.58, 5.53, 42.9], [2.85, 1.95, 43.16], [3.63, 3.77, 42.85], [2.13, 0.11, 42.79], [1.14, 2.88, 41.93], [4.25, 6.48, 41.85], [3.45, 1.69, 41.09], [1.78, 5.54, 41.03], [2.74, 0.0, 40.8], [2.72, 3.66, 40.76], [0.07, 2.18, 40.36], [0.05, 5.93, 40.39], [1.0, 0.35, 40.11], [4.62, 4.21, 40.06], [3.7, 6.91, 39.34], [1.66, 3.05, 39.13], [0.69, 5.77, 38.47], [4.4, 2.1, 38.38], [0.03, 4.03, 38.12], [0.09, 0.26, 38.07], [2.64, 6.26, 37.72], [2.7, 2.49, 37.68], [3.6, 4.43, 37.41], [2.04, 0.75, 37.33], [1.07, 3.47, 36.66], [4.25, 7.11, 36.37], [3.37, 2.35, 35.71], [1.72, 6.16, 35.62], [2.7, 0.6, 35.36], [2.68, 4.32, 35.31], [0.04, 2.83, 34.96], [0.02, 6.55, 34.92], [1.0, 1.0, 34.65], [4.63, 4.81, 34.57], [3.75, 0.04, 33.9], [1.65, 3.68, 33.61], [0.69, 6.4, 32.95], [4.4, 2.73, 32.86], [0.02, 4.66, 32.6], [0.08, 0.89, 32.55], [2.64, 6.89, 32.2], [2.7, 3.12, 32.16], [3.6, 5.06, 31.89], [2.03, 1.38, 31.81], [1.07, 4.1, 31.15], [4.31, 0.27, 30.86], [3.35, 2.94, 30.2], [1.71, 6.85, 30.11], [2.69, 1.21, 29.84], [2.67, 5.02, 29.82], [0.03, 3.42, 29.5], [-0.01, 7.23, 29.39], [0.99, 1.6, 29.12], [4.61, 5.49, 29.09], [3.75, 0.68, 28.38], [1.64, 4.42, 28.14], [0.59, 7.0, 27.43], [4.42, 3.4, 27.5], [-0.01, 5.22, 27.12], [0.14, 1.62, 26.96], [2.49, 7.43, 26.85], [2.71, 3.73, 26.73], [3.59, 5.74, 26.46], [2.15, 2.01, 26.47], [0.97, 4.39, 25.63]], "largest_force_eV_per_A": 0.059}, "notes_on_the_results": {"warnings": ["NdAlO₃'s bare levels, and so the dipole, are those of its partly filled plane, and may be far from a real surface's. So may the line-up, where the crystals hardly bond.", "MnTiO₃'s bare levels, and so the dipole, are those of its partly filled plane, and may be far from a real surface's. So may the line-up, where the crystals hardly bond."]}, "run_times": ["structure search with the learned potential PET-MAD and D3 (140 atoms): 315 s on 16 vCPUs (Intel Xeon).", "r²SCAN+rVV10 potentials and edges of a bulk crystal in our DFT code, 2 runs (10 atoms): 5 to 14 s each on 16 vCPUs (AMD EPYC).", "HSE06 band edges of a bulk crystal in our DFT code (10 atoms): 22 s on 16 vCPUs (AMD EPYC).", "HSE06 band edges of a bulk crystal in our DFT code (10 atoms): 20 s on 16 vCPUs (AMD EPYC).", "r²SCAN+rVV10 relaxation of a slab in our DFT code, 3 runs (70 to 140 atoms): 68 to 588 s each on 16 vCPUs (AMD EPYC).", "r²SCAN+rVV10 single point of a slab in our DFT code, 3 runs (70 to 140 atoms): 31 to 294 s each on 16 vCPUs (AMD EPYC)."]}